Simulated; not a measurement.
{"material": "I4/mcm SrS₂(001) on I4/mmm Ca₄As₂O(001)", "family": "junctions of semiconductors and insulators", "design": {"substrate": "Ca4As2O", "film": "SrS2", "fit": 1}, "method": "One abrupt interface between two stoichiometric slabs in vacuum, at 0 K, with the film strained to the substrate. Indices are on the axes of each space group's standard setting. Each crystal was relaxed beforehand in r²SCAN+rVV10 in VASP. The learned potential PET-MAD ranked its faces and endings, and with D3 chose the arrangement, and but for magnetic metals and some other magnets set the film's thinning and inner displacements and each slab's far face, which DFT holds as they are. r²SCAN+rVV10 in our DFT code (PAW, 480 eV, dipole correction) relaxed up to 6 Å on each side of the interface, and the same atoms of each slab alone, for up to three pairs of endings. The values are those of the pair with the highest work of separation less the cost of its two cuts, which is the potential's less what the bare slabs gain in DFT. Band edges are those of the unstrained bulk crystals in HSE06, plus any spin–orbit shift from r²SCAN in VASP, lined up by the atoms' potentials in each slab's middle, and followed to the interface along any field there.", "check_against_measurements": {"summary": "The valence offsets were compared with published measurements on 103 pairs, whatever face was measured, and the conduction offsets on 40, many of them derived from measured gaps. They were 0.91 and 0.93 eV off (root mean square). Half of the valence offsets were within 0.38 eV, but 19 missed by over 1 eV, and the worst by 3.9 eV. Sorted afterwards, those with a face that is said to be made neutral by a partly filled plane, or with a warning of a field, did no better than predicting no change, and those with a gap of over 6 eV were about 1.2 eV off. The work and the dipole are unchecked. About a fifth of the library was added after this comparison: most of its magnets, ordered alloys and semimetals, every crystal of over 24 atoms, and those with Pr, Nd or a noble gas.", "properties": {"valence offset": {"bar": "missed, with a mean error in a change of 0.92 eV, against a bar of 0.35 and 1.76 for predicting no change", "least_change_taken_as_resolved": "0.95 eV"}, "conduction offset": {"bar": "missed, with a mean error in a change of 0.70 eV, against a bar of 0.35 and 1.42 for predicting no change", "least_change_taken_as_resolved": "0.95 eV"}}}, "known_limit": "Our DFT code often warns that a k-mesh, which is shifted off Γ, lacks the crystal's symmetry. For 107 bulk crystals with that warning, the HSE06 gaps were within 0.1 eV of VASP's. Its effect on the slabs is untested.", "warnings": ["Nothing tests how far the two crystals would react in time, or whether this interface could be grown. Other faces, endings or oxygen contents can give very different values."], "caution": "Some of these results are doubtful; see the notes after them.", "substrate": {"formula": "Ca4As2O", "space_group": "I4/mmm", "lattice_lengths_A": [4.53, 4.53, 15.358], "face": "(001)", "cells_in_the_ending": 1, "outer_planes_before_relaxing": "Ca, As at 0.5 Å, Ca₂O at 2.6 Å", "on_the_relaxed_bare_face": "each element's outermost atom lies at a depth of 0.0 Å for Ca, 0.4 Å for As and 2.5 Å for O", "hse06_gap_eV": 1.86, "r2scan_rvv10_gap_without_spin_orbit_coupling_eV": 1.55, "spin_orbit_coupling_included": true, "bare_ionisation_energy_eV": 3.9, "bare_electron_affinity_eV": 2.04}, "film": {"formula": "SrS2", "space_group": "I4/mcm", "lattice_lengths_A": [6.103, 6.103, 7.635], "face": "(001)", "cells_in_the_ending": 1, "outer_planes_before_relaxing": "S₂, Sr₂ at 1.9 Å (the cut goes through a plane of S₄, and leaves it partly filled, with S₂)", "on_the_relaxed_bare_face": "each element's outermost atom lies at a depth of 0.0 Å for S and 1.5 Å for Sr", "note": "The lattice lengths are the unstrained crystal's, and the bare levels the strained film's.", "hse06_gap_eV": 2.38, "r2scan_rvv10_gap_without_spin_orbit_coupling_eV": 1.68, "spin_orbit_coupling_included": true, "bare_ionisation_energy_eV": 6.22, "bare_electron_affinity_eV": 3.85}, "fit": "1 cell of SrS₂(001) on 2 of Ca₄As₂O(001), with [100] along [1-10], in 41.0 Å² and 72 atoms; the film is strained by +5.0% and +5.0% in the plane and −2.5% along its normal", "values": {"valence_offset_eV": -1.04, "conduction_offset_eV": -0.53, "work_of_separation_J_per_m2": 1.02, "shortest_distance_across_A": 2.36, "interface_dipole_eV": 1.27, "alignment": "staggered (type II), with the lower conduction edge in SrS₂ and the higher valence edge in Ca₄As₂O"}, "standard_errors": {}, "definitions": {"valence_offset_eV": "The film's valence edge less the substrate's.", "conduction_offset_eV": "The film's conduction edge less the substrate's.", "work_of_separation_J_per_m2": "The energy to part the interface into two relaxed slabs, with the film still strained.", "shortest_distance_across_A": "The shortest distance between an atom of the substrate and one of the film.", "interface_dipole_eV": "How far joining raises the film's levels against the substrate's, from where a common vacuum level puts them."}, "search": ["the learned potential PET-MAD, with D3's dispersion, relaxed 32 placings, and has a work of separation of 1.01 J/m² for this one", "Ca₄As₂O ends, before relaxing and in one cell of its face, in Ca, As at 0.5 Å, Ca₂O at 2.6 Å", "SrS₂ ends, before relaxing and in one cell of its face, in S₂, Sr₂ at 1.9 Å (the cut goes through a plane of S₄, and leaves it partly filled, with S₂)"], "other_endings": [], "bonding": "shortest distance across 2.36 Å (S–As, the film's atom first); contacts within 1.17 times their covalent radii and 0.7 Å of both atoms' shortest: S–As 2.4 per nm² at 2.36 Å, S–Ca 9.7 per nm² at 2.75–3.02 Å", "structure": {"cell_A": [[4.53, 4.53, 0.0], [-4.53, 4.53, 0.0], [0.0, 0.0, 53.76]], "symbols": "Ca As Ca Ca O As Ca Ca As Ca Ca O As Ca Ca As Ca Ca O As Ca Ca As Ca Ca O As Ca Ca As Ca Ca O As Ca Ca As Ca Ca O As Ca S S Sr Sr S S S S Sr Sr S S S S Sr Sr S S S S Sr Sr S S S S Sr Sr S S", "substrate_atoms": 42, "positions_from_the_learned_potential_A": [[0.0, 0.0, 6.57], [2.26, 2.26, 6.98], [-2.27, 4.53, 9.09], [-0.0, 2.27, 9.09], [-0.0, 9.06, 9.04], [2.27, 2.27, 11.19], [0.0, 0.0, 11.72], [2.27, 2.27, 14.14], [0.0, 0.0, 14.67], [0.0, 2.27, 16.77], [-2.27, 4.53, 16.77], [2.27, 2.27, 16.77], [4.53, 4.53, 18.87], [2.27, 2.27, 19.4], [0.0, 0.0, 21.81], [2.27, 2.27, 22.34], [-2.27, 4.58, 24.36], [0.04, 2.26, 24.42], [-4.51, 4.52, 24.2], [2.23, 2.31, 26.44], [-4.13, 4.67, 27.4], [0.0, 4.53, 6.57], [2.26, 6.79, 6.98], [2.26, 4.53, 9.09], [-0.0, 6.8, 9.09], [-0.0, 4.53, 9.04], [2.27, 6.8, 11.19], [0.0, 4.53, 11.72], [-2.27, 2.27, 14.14], [0.0, 4.53, 14.67], [0.0, 6.8, 16.77], [2.27, 4.53, 16.77], [-2.27, 2.27, 16.77], [-0.0, 4.53, 18.87], [-2.27, 2.27, 19.4], [0.0, 4.53, 21.81], [-2.27, 2.27, 22.34], [2.27, 4.5, 24.43], [-0.05, 6.8, 24.44], [-0.01, 4.53, 24.25], [2.27, 6.7, 26.47], [-0.11, 4.65, 27.26], [-0.28, 5.91, 47.18], [-0.28, 3.82, 47.19], [1.98, 2.59, 45.7], [-2.54, 2.59, 45.7], [-0.28, 1.39, 43.93], [-0.28, 8.33, 43.93], [-1.35, 4.86, 43.75], [0.78, 4.86, 43.75], [-2.55, 2.59, 41.97], [1.98, 2.59, 41.95], [-0.26, 5.92, 40.1], [-0.3, 3.8, 40.1], [3.19, 4.88, 40.1], [-3.75, 4.84, 40.1], [1.98, 2.59, 38.24], [-2.55, 2.59, 38.23], [-0.26, 1.39, 36.38], [-0.3, 8.33, 36.38], [-1.34, 4.88, 36.38], [0.78, 4.84, 36.38], [-2.55, 2.59, 34.52], [1.98, 2.59, 34.51], [-0.31, 5.92, 32.59], [-0.2, 3.79, 32.61], [3.18, 4.79, 32.59], [-3.76, 4.91, 32.64], [2.0, 2.54, 30.65], [-2.5, 2.6, 30.95], [-1.98, 4.72, 29.25], [2.44, 5.59, 28.51]], "relaxed_positions_A": [[0.0, 0.0, 6.57], [2.26, 2.26, 6.98], [-2.27, 4.53, 9.09], [-0.0, 2.27, 9.09], [-0.0, 9.06, 9.04], [2.27, 2.27, 11.19], [0.0, 0.0, 11.72], [2.27, 2.27, 14.14], [0.0, 0.0, 14.67], [0.0, 2.27, 16.77], [-2.27, 4.53, 16.77], [2.27, 2.27, 16.77], [4.53, 4.53, 18.87], [2.27, 2.27, 19.4], [0.0, 0.0, 21.81], [2.27, 2.27, 22.34], [-2.26, 4.58, 24.34], [0.04, 2.26, 24.43], [-4.5, 4.52, 24.27], [2.23, 2.33, 26.46], [-4.16, 4.64, 27.31], [0.0, 4.53, 6.57], [2.26, 6.79, 6.98], [2.26, 4.53, 9.09], [-0.0, 6.8, 9.09], [-0.0, 4.53, 9.04], [2.27, 6.8, 11.19], [0.0, 4.53, 11.72], [-2.27, 2.27, 14.14], [0.0, 4.53, 14.67], [0.0, 6.8, 16.77], [2.27, 4.53, 16.77], [-2.27, 2.27, 16.77], [0.0, 4.53, 18.87], [-2.27, 2.27, 19.4], [0.0, 4.53, 21.81], [-2.27, 2.27, 22.34], [2.27, 4.5, 24.42], [-0.05, 6.8, 24.45], [-0.02, 4.53, 24.33], [2.27, 6.68, 26.47], [-0.1, 4.62, 27.17], [-0.32, 5.92, 47.04], [-0.32, 3.83, 47.04], [1.94, 2.61, 45.55], [-2.59, 2.6, 45.56], [-0.32, 1.4, 43.78], [-0.33, 8.34, 43.78], [-1.39, 4.87, 43.61], [0.74, 4.87, 43.61], [-2.59, 2.6, 41.82], [1.94, 2.61, 41.81], [-0.31, 5.93, 39.96], [-0.34, 3.81, 39.96], [3.14, 4.89, 39.96], [-3.79, 4.85, 39.96], [1.94, 2.6, 38.1], [-2.59, 2.61, 38.09], [-0.31, 1.4, 36.23], [-0.34, 8.34, 36.23], [-1.39, 4.89, 36.23], [0.74, 4.85, 36.23], [-2.59, 2.6, 34.38], [1.94, 2.61, 34.37], [-0.37, 5.95, 32.49], [-0.22, 3.82, 32.49], [3.14, 4.79, 32.49], [-3.8, 4.95, 32.52], [1.97, 2.63, 30.36], [-2.54, 2.61, 30.88], [-1.98, 4.68, 29.17], [2.44, 5.53, 28.52]], "largest_force_eV_per_A": 0.065}, "notes_on_the_results": {"warnings": ["In the slab of SrS₂, the elements' potentials have shifted from the bulk's by amounts that differ by 0.39 eV, and their mean places its edges.", "SrS₂'s bare levels, and so the dipole, are those of its partly filled plane, and may be far from a real surface's. So may the line-up, where the crystals hardly bond.", "The joined cell has rearranged, moving an atom of S in SrS₂ by 1.9 Å, and another search could end elsewhere.", "The crystals have begun to react or mix, and the values include that. These atoms have lost at least half of their shortest bonds to their own crystal, and are bonded to the other: 1 S of SrS₂ (from S to Ca) and 1 S of SrS₂ (from S to As)."]}, "run_times": ["structure search with the learned potential PET-MAD and D3 (72 atoms): 145 s on 16 vCPUs (AMD EPYC).", "r²SCAN+rVV10 potentials and edges of a bulk crystal in our DFT code, 2 runs (6 to 7 atoms): 5 s each on 16 vCPUs (AMD EPYC).", "HSE06 band edges of a bulk crystal in our DFT code, 2 runs (6 to 7 atoms): 9 to 10 s each on 16 vCPUs (AMD EPYC).", "r²SCAN+rVV10 relaxation of a slab in our DFT code, 3 runs (30 to 72 atoms): 32 to 783 s each on 16 vCPUs (AMD EPYC, Intel Xeon).", "r²SCAN+rVV10 single point of a slab in our DFT code, 3 runs (30 to 72 atoms): 37 to 121 s each on 16 vCPUs (Intel Xeon)."]}